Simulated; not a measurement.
{"material": "I4/mmm Ca₄Bi₂O(001) on F-43m BeS(110)", "family": "junctions of semiconductors and insulators", "design": {"substrate": "BeS", "film": "Ca4Bi2O", "fit": 1}, "method": "One abrupt interface between two stoichiometric slabs in vacuum, at 0 K, with the film strained to the substrate. Indices are on the axes of each space group's standard setting. Each crystal was relaxed beforehand in r²SCAN+rVV10 in VASP. The learned potential PET-MAD ranked its faces and endings, and with D3 chose the arrangement, and but for magnetic metals and some other magnets set the film's thinning and inner displacements and each slab's far face, which DFT holds as they are. r²SCAN+rVV10 in our DFT code (PAW, 480 eV, dipole correction) relaxed up to 6 Å on each side of the interface, and the same atoms of each slab alone, for up to three pairs of endings. The values are those of the pair with the highest work of separation less the cost of its two cuts, which is the potential's less what the bare slabs gain in DFT. Band edges are those of the unstrained bulk crystals in HSE06, plus any spin–orbit shift from r²SCAN in VASP, lined up by the atoms' potentials in each slab's middle, and followed to the interface along any field there.", "check_against_measurements": {"summary": "The valence offsets were compared with published measurements on 103 pairs, whatever face was measured, and the conduction offsets on 40, many of them derived from measured gaps. They were 0.91 and 0.93 eV off (root mean square). Half of the valence offsets were within 0.38 eV, but 19 missed by over 1 eV, and the worst by 3.9 eV. Sorted afterwards, those with a face that is said to be made neutral by a partly filled plane, or with a warning of a field, did no better than predicting no change, and those with a gap of over 6 eV were about 1.2 eV off. The work and the dipole are unchecked. About a fifth of the library was added after this comparison: most of its magnets, ordered alloys and semimetals, every crystal of over 24 atoms, and those with Pr, Nd or a noble gas.", "properties": {"valence offset": {"bar": "missed, with a mean error in a change of 0.92 eV, against a bar of 0.35 and 1.76 for predicting no change", "least_change_taken_as_resolved": "0.95 eV"}, "conduction offset": {"bar": "missed, with a mean error in a change of 0.70 eV, against a bar of 0.35 and 1.42 for predicting no change", "least_change_taken_as_resolved": "0.95 eV"}}}, "known_limit": "Our DFT code often warns that a k-mesh, which is shifted off Γ, lacks the crystal's symmetry. For 107 bulk crystals with that warning, the HSE06 gaps were within 0.1 eV of VASP's. Its effect on the slabs is untested.", "warnings": ["Nothing tests how far the two crystals would react in time, or whether this interface could be grown. Other faces, endings or oxygen contents can give very different values."], "substrate": {"formula": "BeS", "space_group": "F-43m", "lattice_lengths_A": [4.865, 4.865, 4.865], "face": "(110)", "cells_in_the_ending": 1, "outer_planes_before_relaxing": "BeS, BeS at 1.7 Å", "on_the_relaxed_bare_face": "each element's outermost atom lies at a depth of 0.0 Å for S and 0.5 Å for Be", "hse06_gap_eV": 4.08, "r2scan_rvv10_gap_without_spin_orbit_coupling_eV": 3.53, "spin_orbit_coupling_included": false, "bare_ionisation_energy_eV": 7.18, "bare_electron_affinity_eV": 3.1}, "film": {"formula": "Ca4Bi2O", "space_group": "I4/mmm", "lattice_lengths_A": [4.722, 4.722, 16.466], "face": "(001)", "cells_in_the_ending": 1, "outer_planes_before_relaxing": "Ca, Bi at 0.4 Å, Ca₂O at 2.7 Å", "on_the_relaxed_bare_face": "each element's outermost atom lies at a depth of 0.0 Å for Ca, 0.2 Å for Bi and 2.5 Å for O", "note": "The lattice lengths are the unstrained crystal's, and the bare levels the strained film's.", "hse06_gap_eV": 0.92, "r2scan_rvv10_gap_without_spin_orbit_coupling_eV": 1.15, "spin_orbit_coupling_included": true, "bare_ionisation_energy_eV": 3.53, "bare_electron_affinity_eV": 2.6}, "fit": "3 cells of Ca₄Bi₂O(001) on 4 of BeS(110), with [1-10] along [1-10], in 66.9 Å² and 151 atoms; the film is strained by +3.0% and −2.9% in the plane and +0.2% along its normal", "values": {"valence_offset_eV": 3.22, "conduction_offset_eV": 0.06, "work_of_separation_J_per_m2": 0.35, "shortest_distance_across_A": 2.88, "interface_dipole_eV": -0.43, "alignment": "between types I and II, as the two conduction edges are nearly level"}, "standard_errors": {}, "definitions": {"valence_offset_eV": "The film's valence edge less the substrate's.", "conduction_offset_eV": "The film's conduction edge less the substrate's.", "work_of_separation_J_per_m2": "The energy to part the interface into two relaxed slabs, with the film still strained.", "shortest_distance_across_A": "The shortest distance between an atom of the substrate and one of the film.", "interface_dipole_eV": "How far joining raises the film's levels against the substrate's, from where a common vacuum level puts them."}, "search": ["the learned potential PET-MAD, with D3's dispersion, relaxed 32 placings, and has a work of separation of 0.51 J/m² for this one", "BeS ends, before relaxing and in one cell of its face, in BeS, BeS at 1.7 Å", "Ca₄Bi₂O ends, before relaxing and in one cell of its face, in Ca, Bi at 0.4 Å, Ca₂O at 2.7 Å"], "other_endings": [], "bonding": "shortest distance across 2.88 Å (Bi–Be, the film's atom first); contacts within 1.17 times their covalent radii and 0.7 Å of both atoms' shortest: Ca–S 6.0 per nm² at 3.01–3.10 Å, Ca–Be 1.5 per nm² at 3.15 Å", "structure": {"cell_A": [[-6.88, 0.0, 0.0], [-3.44, -9.729, 0.0], [0.0, 0.0, 56.0]], "symbols": "Be S Be S Be S Be S Be S Be S Be S Be S Be S Be S Be S Be S Be S Be S Be S Be S Be S Be S Be S Be S Be S Be S Be S Be S Be S Be S Be S Be S Be S Be S Be S Be S Be S Be S Be S Be S Be S Be S Be S Be S Be S Be S Be S Be S Ca Bi Ca Ca O Bi Ca Ca Bi Ca Ca O Bi Ca Ca Bi Ca Ca O Bi Ca Ca Bi Ca Ca O Bi Ca Ca Bi Ca Ca O Bi Ca Ca Bi Ca Ca O Bi Ca Ca Bi Ca Ca O Bi Ca Ca Bi Ca Ca O Bi Ca Ca Bi Ca Ca O Bi Ca", "substrate_atoms": 88, "positions_from_the_learned_potential_A": [[-6.88, -5.2, 7.75], [-5.16, -1.27, 7.26], [-5.16, -2.43, 9.01], [-6.88, -3.64, 9.07], [-6.88, -4.87, 10.8], [-5.16, -1.22, 10.77], [-5.16, -2.43, 12.49], [-6.88, -3.65, 12.49], [-6.88, -4.86, 14.21], [-5.16, -1.22, 14.21], [-5.16, -2.43, 15.93], [-6.88, -3.65, 15.93], [-6.88, -4.86, 17.65], [-5.16, -1.22, 17.65], [-5.16, -2.43, 19.37], [-6.88, -3.65, 19.37], [-6.88, -4.85, 21.1], [-5.17, -1.22, 21.09], [-5.21, -2.42, 22.81], [-6.88, -3.69, 22.95], [-6.88, -5.13, 24.58], [-5.2, -1.19, 24.52], [-3.44, -5.2, 7.75], [-1.72, -1.27, 7.26], [-1.72, -2.43, 9.01], [-3.44, -3.64, 9.07], [-3.44, -4.87, 10.8], [-1.72, -1.22, 10.77], [-1.72, -2.43, 12.49], [-3.44, -3.65, 12.49], [-3.44, -4.86, 14.21], [-1.72, -1.22, 14.21], [-1.72, -2.43, 15.93], [-3.44, -3.65, 15.93], [-3.44, -4.86, 17.65], [-1.72, -1.22, 17.65], [-1.72, -2.43, 19.37], [-3.44, -3.65, 19.37], [-3.44, -4.85, 21.04], [-1.71, -1.22, 21.09], [-1.66, -2.42, 22.81], [-3.44, -3.57, 22.76], [-3.44, -5.19, 23.93], [-1.68, -1.19, 24.52], [-3.44, -0.34, 7.75], [-5.16, -6.14, 7.26], [-5.16, -7.3, 9.01], [-6.88, -8.51, 9.07], [-3.44, -0.0, 10.8], [-5.16, -6.09, 10.77], [-5.16, -7.3, 12.49], [-6.88, -8.51, 12.49], [-3.44, 0.0, 14.21], [-5.16, -6.08, 14.21], [-5.16, -7.3, 15.93], [-6.88, -8.51, 15.93], [-3.44, 0.0, 17.65], [-5.16, -6.08, 17.65], [-5.16, -7.3, 19.37], [-6.88, -8.51, 19.37], [-3.44, -0.02, 21.04], [-5.16, -6.06, 21.08], [-5.13, -7.29, 22.77], [-6.88, -8.48, 22.78], [-3.44, -0.35, 24.01], [-5.09, -6.16, 24.52], [-6.88, -0.34, 7.75], [-8.6, -6.14, 7.26], [-8.6, -7.3, 9.01], [-3.44, -8.51, 9.07], [-6.88, -0.0, 10.8], [-8.6, -6.09, 10.77], [-8.6, -7.3, 12.49], [-3.44, -8.51, 12.49], [-6.88, 0.0, 14.21], [-8.6, -6.08, 14.21], [-8.6, -7.3, 15.93], [-3.44, -8.51, 15.93], [-6.88, 0.0, 17.65], [-8.6, -6.08, 17.65], [-8.6, -7.3, 19.37], [-3.44, -8.51, 19.37], [-6.88, -0.0, 21.06], [-8.6, -6.06, 21.08], [-8.63, -7.29, 22.77], [-3.44, -8.5, 22.78], [-3.44, -9.71, 24.44], [-8.67, -6.16, 24.52], [-6.88, -8.77, 48.74], [-3.44, -8.76, 48.6], [-5.16, -0.66, 46.22], [-8.6, -7.14, 46.22], [-6.88, -8.76, 46.28], [-3.44, -8.76, 43.9], [-6.88, -8.76, 43.52], [-3.44, -8.77, 40.66], [-6.88, -8.76, 40.28], [-8.6, -7.14, 37.96], [-5.16, -0.66, 37.96], [-3.44, -8.76, 37.96], [-6.88, -8.76, 35.65], [-3.44, -8.76, 35.27], [-6.88, -8.77, 32.41], [-3.44, -8.76, 32.03], [-5.18, -0.7, 29.71], [-8.62, -7.13, 29.71], [-6.88, -8.74, 29.56], [-3.44, -8.81, 27.27], [-6.88, -8.78, 27.18], [-6.88, -2.28, 48.74], [-3.44, -2.28, 48.6], [-1.72, -3.9, 46.22], [-1.72, -0.66, 46.22], [-6.88, -2.28, 46.28], [-3.44, -2.28, 43.9], [-6.88, -2.28, 43.52], [-3.44, -2.28, 40.66], [-6.88, -2.28, 40.28], [-1.72, -0.66, 37.96], [-1.72, -3.9, 37.96], [-3.44, -2.28, 37.96], [-6.88, -2.28, 35.65], [-3.44, -2.28, 35.27], [-6.88, -2.28, 32.41], [-3.44, -2.28, 32.03], [-1.71, -3.88, 29.76], [-1.7, -0.7, 29.71], [-6.88, -2.27, 30.01], [-3.44, -2.35, 27.53], [-6.88, -2.25, 26.71], [-3.44, -5.52, 48.74], [-6.88, -5.52, 48.6], [-5.16, -7.14, 46.22], [-5.16, -3.9, 46.22], [-3.44, -5.52, 46.28], [-6.88, -5.52, 43.9], [-3.44, -5.52, 43.52], [-6.88, -5.52, 40.66], [-3.44, -5.52, 40.28], [-5.16, -3.9, 37.96], [-5.16, -7.14, 37.96], [-6.88, -5.52, 37.96], [-3.44, -5.52, 35.65], [-6.88, -5.52, 35.27], [-3.44, -5.52, 32.41], [-6.88, -5.52, 32.03], [-5.14, -7.13, 29.7], [-5.17, -3.88, 29.76], [-3.44, -5.55, 29.81], [-6.88, -5.38, 27.43], [-3.44, -5.57, 27.0]], "relaxed_positions_A": [[-6.88, -5.2, 7.75], [-5.16, -1.27, 7.26], [-5.16, -2.43, 9.01], [-6.88, -3.64, 9.07], [-6.88, -4.87, 10.8], [-5.16, -1.22, 10.77], [-5.16, -2.43, 12.49], [-6.88, -3.65, 12.49], [-6.88, -4.86, 14.21], [-5.16, -1.22, 14.21], [-5.16, -2.43, 15.93], [-6.88, -3.65, 15.93], [-6.88, -4.86, 17.65], [-5.16, -1.22, 17.65], [-5.16, -2.43, 19.37], [-6.88, -3.65, 19.37], [-6.88, -4.86, 21.12], [-5.17, -1.22, 21.08], [-5.22, -2.43, 22.83], [-6.88, -3.7, 22.92], [-6.88, -5.12, 24.6], [-5.21, -1.22, 24.53], [-3.44, -5.2, 7.75], [-1.72, -1.27, 7.26], [-1.72, -2.43, 9.01], [-3.44, -3.64, 9.07], [-3.44, -4.87, 10.8], [-1.72, -1.22, 10.77], [-1.72, -2.43, 12.49], [-3.44, -3.65, 12.49], [-3.44, -4.86, 14.21], [-1.72, -1.22, 14.21], [-1.72, -2.43, 15.93], [-3.44, -3.65, 15.93], [-3.44, -4.86, 17.65], [-1.72, -1.22, 17.65], [-1.72, -2.43, 19.37], [-3.44, -3.65, 19.37], [-3.44, -4.86, 21.05], [-1.71, -1.22, 21.08], [-1.66, -2.43, 22.83], [-3.44, -3.59, 22.75], [-3.44, -5.17, 23.98], [-1.67, -1.22, 24.53], [-3.44, -0.34, 7.75], [-5.16, -6.14, 7.26], [-5.16, -7.3, 9.01], [-6.88, -8.51, 9.07], [-3.44, -0.0, 10.8], [-5.16, -6.09, 10.77], [-5.16, -7.3, 12.49], [-6.88, -8.51, 12.49], [-3.44, 0.0, 14.21], [-5.16, -6.08, 14.21], [-5.16, -7.3, 15.93], [-6.88, -8.51, 15.93], [-3.44, 0.0, 17.65], [-5.16, -6.08, 17.65], [-5.16, -7.3, 19.37], [-6.88, -8.51, 19.37], [-3.44, -0.01, 21.06], [-5.16, -6.08, 21.08], [-5.13, -7.3, 22.81], [-6.88, -8.5, 22.8], [-3.44, -0.38, 24.05], [-5.09, -6.14, 24.54], [-6.88, -0.34, 7.75], [-8.6, -6.14, 7.26], [-8.6, -7.3, 9.01], [-3.44, -8.51, 9.07], [-6.88, -0.0, 10.8], [-8.6, -6.09, 10.77], [-8.6, -7.3, 12.49], [-3.44, -8.51, 12.49], [-6.88, 0.0, 14.21], [-8.6, -6.08, 14.21], [-8.6, -7.3, 15.93], [-3.44, -8.51, 15.93], [-6.88, 0.0, 17.65], [-8.6, -6.08, 17.65], [-8.6, -7.3, 19.37], [-3.44, -8.51, 19.37], [-6.88, -0.0, 21.09], [-8.6, -6.08, 21.08], [-8.63, -7.3, 22.81], [-3.44, -8.51, 22.8], [-3.44, -9.71, 24.5], [-8.67, -6.15, 24.54], [-6.88, -8.78, 48.79], [-3.44, -8.78, 48.64], [-5.16, -0.67, 46.26], [-8.6, -7.16, 46.26], [-6.88, -8.78, 46.33], [-3.44, -8.78, 43.95], [-6.88, -8.78, 43.57], [-3.44, -8.78, 40.71], [-6.88, -8.78, 40.33], [-8.6, -7.16, 38.01], [-5.16, -0.67, 38.01], [-3.44, -8.78, 38.01], [-6.88, -8.78, 35.69], [-3.44, -8.78, 35.32], [-6.88, -8.78, 32.45], [-3.44, -8.78, 32.08], [-5.18, -0.71, 29.76], [-8.61, -7.14, 29.75], [-6.88, -8.75, 29.59], [-3.44, -8.81, 27.31], [-6.88, -8.79, 27.25], [-6.88, -2.29, 48.79], [-3.44, -2.29, 48.64], [-1.72, -3.91, 46.26], [-1.72, -0.67, 46.26], [-6.88, -2.29, 46.33], [-3.44, -2.29, 43.95], [-6.88, -2.29, 43.57], [-3.44, -2.29, 40.71], [-6.88, -2.29, 40.33], [-1.72, -0.67, 38.01], [-1.72, -3.91, 38.01], [-3.44, -2.29, 38.01], [-6.88, -2.29, 35.69], [-3.44, -2.29, 35.32], [-6.88, -2.29, 32.45], [-3.44, -2.29, 32.08], [-1.72, -3.89, 29.79], [-1.7, -0.71, 29.76], [-6.88, -2.28, 30.0], [-3.44, -2.35, 27.54], [-6.88, -2.26, 26.81], [-3.44, -5.54, 48.79], [-6.88, -5.54, 48.64], [-5.16, -7.16, 46.26], [-5.16, -3.91, 46.26], [-3.44, -5.54, 46.33], [-6.88, -5.53, 43.95], [-3.44, -5.54, 43.57], [-6.88, -5.54, 40.71], [-3.44, -5.53, 40.33], [-5.16, -3.91, 38.01], [-5.16, -7.16, 38.01], [-6.88, -5.53, 38.01], [-3.44, -5.53, 35.69], [-6.88, -5.54, 35.32], [-3.44, -5.54, 32.45], [-6.88, -5.53, 32.08], [-5.15, -7.15, 29.75], [-5.16, -3.89, 29.79], [-3.44, -5.58, 29.74], [-6.88, -5.41, 27.47], [-3.44, -5.58, 27.11]], "largest_force_eV_per_A": 0.025}, "run_times": ["structure search with the learned potential PET-MAD and D3 (151 atoms): 183 s on 16 vCPUs (Intel Xeon).", "r²SCAN+rVV10 potentials and edges of a bulk crystal in our DFT code, 2 runs (2 to 7 atoms): 4 to 9 s each on 16 vCPUs (AMD EPYC, Intel Xeon).", "HSE06 band edges of a bulk crystal in our DFT code, 2 runs (2 to 7 atoms): 6 to 7 s each on 16 vCPUs (AMD EPYC).", "r²SCAN+rVV10 relaxation of a slab in our DFT code, 3 runs (63 to 151 atoms): 57 to 1,011 s each on 16 vCPUs (AMD EPYC, Intel Xeon).", "r²SCAN+rVV10 single point of a slab in our DFT code, 3 runs (63 to 151 atoms): 19 to 149 s each on 16 vCPUs (AMD EPYC, Intel Xeon)."]}